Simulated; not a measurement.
{"property": "local vibrational modes of a defect", "host": "zinc-blende ZnS", "formula": "ZnS", "defect": "S on a site of Zn", "symbol": "S_Zn", "charge": "0", "space_group_of_the_host": "F-43m", "series": ["Local modes of an atom on a site of Zn in zinc-blende ZnS", "Local modes of S_Zn in zinc-blende ZnS, by charge", "Local modes of S_Zn(0) across hosts"], "method": "Every value is calculated by DFT, and not measured, in the plane-wave PAW program VASP 6.6.1, and is in the meta-GGA r²SCAN unless it's under another method's name. The cell has 64 sites, on the lattice of r²SCAN in our DFT code, with a shifted 2×2×2 k-mesh, a cutoff of 500 eV and the PAW files S_GW and Zn_GW. Each run began with a rough one in PBEsol. The form and spin that it starts from were the lowest at this charge in HSE06, in a search of many sites, shapes and spins in our DFT code, in which this charge is stable for some Fermi levels. That leaves out states whose carrier spreads into the host's bands. Such a search misses a lower form in about 4% of cases. r²SCAN relaxed that start, and moved the light atom (S#1) by ±0.02 Å along three axes. The other force constants began as the perfect supercell's in r²SCAN, with guessed springs for new bonds. Those that a local mode needs were then calculated, by further moves along it, until at least 95% of it lay along calculated moves. That analysis is by our own code. To compare methods, the GGAs PBEsol and RPBE were each set to relax the defect in that cell, and to move one light atom there along its stiffest axis. All keep that one lattice. Each method's own would change its values. There is no dispersion term, spin–orbit coupling, temperature or zero-point expansion of the lattice.", "lab_check": "For modes of heavier atoms, r²SCAN passed a check against 45 measured lines in semiconductors, with none in an oxide. It found no mode for one. Its harmonic values of the rest were 2.0% off on average and 9% at worst, and its changes between defects in one host were 8% off, with the right sign in 269 of the 270 that were over 3%. HSE06 was about 2% off, and PBEsol and RPBE 3 to 4% too low. Over both H and heavier atoms, 45 isotope shifts were 4.6% off. Most of the measured lines were read in abstracts, reviews and tables, and no mode in a gap of the host's bands was among them.", "known_error": "No larger cell was tried in this host. In silicon, a cell of this size with this k-mesh mostly gave wavenumbers up to 3% lower than one of 216 sites, and another structure for H beside Pt or Ag. Harder PAW files at 950 eV changed 115 defects' modes by 0.5% on average and 7% at most. Moving every atom changed three defects' by at most 0.2%. A mode near a band's edge can count as local in one cell and not in another, and one can be missed if it's weakly localised, above all in a gap, or if it lies mostly on a displaced neighbour. Under 1,000 cm⁻¹ HSE06's values, which come from its forces, are now and then rough. ", "definitions": "A local mode here lies outside the perfect crystal's phonon bands (over 1% above their top, or in a gap and 2.5% clear of them), and has at least 30% of its kinetic energy on the light atoms and their neighbours. The defect's other atoms may have modes of their own, which are given apart, and only where they were calculated and lie over 2% above the bands. The point group is that of the atoms within about 3 Å of the defect, to 0.05 Å. Modes that it makes degenerate are given as one, at their mean, since the cell's shape and its k-points can split them, and can lower the point group too. Wavenumbers are harmonic unless they're called anharmonic, and are for each element's commonest isotope. Whether a mode shows in infrared absorption or Raman scattering isn't calculated. A light atom's force constants and own wavenumbers are with every other atom held, along its three principal axes, and aren't lines of a spectrum. Its quartiles are those of the wavenumbers among which its kinetic energy along that axis is shared once all atoms move. Inside the host's bands these are rough, since they rest mostly on the perfect crystal's force constants, and are no sharp lines. A small v is a vacancy.", "notes": ["In the search r²SCAN preferred a somewhat different structure, so in r²SCAN this one may be metastable.", "As r²SCAN relaxed it, a distance about the light atoms changed by 0.34 Å, so this may not be the searched form.", "In a cell of 64 sites with one k-point its structure, its electrons or its highest mode changed, so the methods aren't compared there, and HSE06 wasn't run.", "Its values may then still depend on the cell's size and the k-points."], "structure_in_r²SCAN": {"shape": "One S lies 0.80 Å from a 4-fold site of Zn, with 3 S at 2.34 to 2.35 Å.", "point_group": "C3v", "atoms_Å": {"S#1": "0.000 0.000 0.000", "S#2": "0.995 -0.995 -1.869", "S#3": "1.000 1.869 0.995", "S#4": "-1.873 -1.001 0.996"}, "largest_force_left_eV/Å": 0.006}, "electrons_in_r²SCAN": {"net_spin_μB": 0, "least_gap_within_one_spin_at_the_k_point_eV": 1.78, "energies_of_other_net_spins_above_it_unrelaxed_eV": {"2 μB": 1.63}}, "top_of_the_host's_phonon_bands_in_r²SCAN": "352 cm⁻¹, from the force constants of a perfect cell of 216 sites. Those lack the long-range field of the longest longitudinal optical waves, which may lie higher, or in a gap. Without that field a gap among the optical bands can also close, and a mode in it then isn't listed.", "local_modes": "In r²SCAN none was found about S#1, whose motion is shared among the host's own modes, or only weakly localised.", "light_atoms_in_r²SCAN": [{"atom": "S#1", "neighbours_Å": {"S#2": 2.34, "S#3": 2.341, "S#4": 2.346}, "principal_axes": [{"axis": "-0.58 0.58 -0.58", "force_constant_eV/Å²": 7.55, "own_wavenumber_cm⁻¹": 253, "quartiles_cm⁻¹": [210, 280, 290]}, {"axis": "-0.30 0.51 0.81", "force_constant_eV/Å²": 4.17, "own_wavenumber_cm⁻¹": 188, "quartiles_cm⁻¹": [110, 200, 210]}, {"axis": "0.76 0.64 -0.12", "force_constant_eV/Å²": 4.13, "own_wavenumber_cm⁻¹": 187, "quartiles_cm⁻¹": [100, 190, 210]}]}], "own_wavenumber_of_S#1_along_its_stiffest_axis": {"by_method_cm⁻¹": {"r²SCAN": 253, "PBEsol": 242, "RPBE": 250}, "methods'_range_as_%_of_their_mean": 4.7}, "bonds_by_method_Å": {"mean from S#1 to S#2, S#3 and S#4": {"r²SCAN": 2.343, "PBEsol": 2.34, "RPBE": 2.334}}, "host_crystal": {"primitive_cell_Å": ["2.6951 -2.6951 0.0000", "-2.6951 0.0000 -2.6951", "2.6951 2.6951 0.0000"], "supercell_matrices": {"64 sites": [[-2, 0, 2], [-2, 0, -2], [-2, -4, -2]]}}, "run_times": ["r²SCAN relaxation, force constants and local modes, in VASP, in the small cell, on a 2×2×2 k-mesh (64 atoms): 5,039 s on 32 vCPUs (AMD EPYC).", "r²SCAN relaxation and displacements, in VASP, in the small cell (64 atoms): 898 s on 16 vCPUs (AMD EPYC).", "PBEsol relaxation and displacements, in VASP, in the small cell, on a 2×2×2 k-mesh (64 atoms): 634 s on 32 vCPUs (AMD EPYC).", "RPBE relaxation and displacements, in VASP, in the small cell, on a 2×2×2 k-mesh (64 atoms): 673 s on 32 vCPUs (Intel Xeon).", "r²SCAN single point at another spin, in VASP, in the small cell, on a 2×2×2 k-mesh (64 atoms): 609 s on 32 vCPUs (AMD EPYC)."]}